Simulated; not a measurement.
{"material": "amorphous Si₈₂Y₁₈ oxynitride with 9% N", "family": "silicate, aluminate and oxynitride glasses", "design": {"Al": 0, "Mg": 0, "Sr": 0, "La": 0, "Y": 18, "Sc": 0, "Ta": 0, "Ti": 0, "nitrogen": 9}, "nominal_atomic_percent": {"Si": 29.0, "Y": 6.37, "O": 58.82, "N": 5.82}, "method": "One small cell of this glass, which a learned potential quenched from the melt. r²SCAN in the DFT code relaxed the atoms without spin, in a cell whose volume the potential had set, and HSE06 was run on the result. A gap lies between a cell's highest filled and lowest empty levels at Γ, so tail and defect states count. The formation energy is from the elements' crystals and O₂ and N₂ molecules, with no correction. The quench is many orders of magnitude faster than any real melt's, and the glass has no hydrogen or pores, so a deposited film may be denser or lighter. This composition may crystallise, unmix or lose nitrogen when it is really melted.", "check_against_measurements": "None of these values has been checked against measurements.", "atoms_in_the_cell": {"N": 5, "O": 48, "Si": 24, "Y": 5}, "shows_crystalline_order": false, "formation_energy_ev_per_atom": -2.824, "r2scan_gap_ev": 3.356, "hse06_gap_ev": 4.27, "relaxation": {"converged": true, "steps": 7, "energy_change_ev": -0.138, "largest_force_left_ev_per_angstrom": 0.04}, "structure_from_the_learned_potential": {"cubic_cell_side_angstrom": 10.525, "positions_angstrom": {"N": [[9.906, 8.724, 8.514], [8.827, 4.726, 5.449], [6.834, 1.604, 7.559], [4.89, 9.953, 8.057], [7.513, 1.82, 0.902]], "O": [[0.178, 6.559, 2.57], [2.207, 2.51, 0.197], [3.204, 0.234, 10.045], [8.442, 8.273, 4.644], [9.141, 0.498, 2.838], [5.128, 9.186, 2.692], [2.32, 3.447, 7.895], [7.364, 9.64, 6.665], [2.857, 2.259, 4.288], [3.081, 8.206, 9.271], [3.745, 5.276, 6.609], [3.6, 10.24, 4.455], [0.487, 4.596, 0.946], [5.446, 3.014, 5.617], [1.002, 6.565, 9.06], [9.294, 6.0, 7.81], [7.026, 5.25, 3.298], [5.509, 2.674, 2.844], [5.104, 9.009, 0.13], [3.37, 5.517, 9.291], [10.085, 2.254, 4.646], [0.439, 2.236, 2.057], [6.076, 0.593, 4.446], [1.901, 8.157, 3.261], [7.595, 2.727, 4.301], [6.258, 7.063, 1.471], [6.39, 4.305, 0.953], [1.103, 0.32, 3.686], [2.261, 6.868, 0.85], [9.912, 2.807, 7.07], [4.805, 2.176, 0.461], [4.884, 3.555, 8.217], [0.591, 7.791, 6.643], [5.739, 8.561, 5.078], [7.202, 6.812, 6.465], [1.539, 10.358, 7.655], [7.252, 4.23, 7.51], [9.36, 4.208, 2.923], [10.173, 10.044, 5.892], [2.685, 5.565, 3.118], [1.0, 4.408, 5.423], [10.315, 2.64, 9.981], [9.37, 10.385, 0.279], [7.347, 9.548, 1.575], [3.125, 0.84, 2.072], [7.405, 9.947, 9.173], [9.411, 0.743, 8.329], [8.545, 5.839, 1.137]], "Si": [[3.386, 1.417, 0.603], [8.104, 5.495, 6.797], [8.136, 4.279, 3.983], [9.027, 9.961, 9.261], [0.735, 3.023, 0.7], [2.469, 6.797, 9.769], [8.252, 0.366, 1.399], [4.108, 9.48, 9.424], [1.903, 6.781, 2.446], [9.907, 5.331, 1.877], [6.427, 10.413, 7.899], [2.709, 0.817, 3.645], [7.001, 5.645, 1.684], [6.109, 2.692, 1.289], [6.02, 3.069, 7.205], [3.525, 4.501, 7.991], [10.441, 1.386, 3.297], [10.204, 3.64, 5.69], [0.364, 9.405, 7.209], [7.227, 8.274, 5.682], [5.117, 9.751, 4.187], [5.972, 8.688, 1.427], [6.033, 2.217, 4.287], [10.422, 7.144, 8.065]], "Y": [[1.161, 1.815, 8.373], [3.002, 4.334, 4.827], [0.063, 8.541, 4.275], [8.632, 1.024, 6.087], [8.294, 2.506, 9.237]]}}, "structure_relaxed_by_dft": {"cubic_cell_side_angstrom": 10.525, "positions_angstrom": {"N": [[9.904, 8.722, 8.507], [8.845, 4.738, 5.442], [6.863, 1.607, 7.56], [4.89, 9.967, 8.058], [7.48, 1.846, 0.885]], "O": [[0.18, 6.541, 2.564], [2.209, 2.511, 0.197], [3.192, 0.25, 10.036], [8.42, 8.244, 4.641], [9.106, 0.555, 2.822], [5.087, 9.164, 2.708], [2.352, 3.453, 7.9], [7.376, 9.648, 6.665], [2.812, 2.24, 4.318], [3.062, 8.22, 9.247], [3.78, 5.265, 6.598], [3.569, 10.23, 4.477], [0.474, 4.596, 0.934], [5.443, 3.011, 5.615], [0.998, 6.55, 9.074], [9.297, 5.984, 7.806], [7.03, 5.241, 3.302], [5.493, 2.706, 2.864], [5.092, 9.021, 0.13], [3.385, 5.539, 9.279], [10.101, 2.266, 4.629], [0.45, 2.248, 2.051], [6.034, 0.594, 4.423], [1.899, 8.121, 3.277], [7.59, 2.72, 4.299], [6.265, 7.077, 1.487], [6.35, 4.332, 0.953], [1.074, 0.305, 3.66], [2.266, 6.893, 0.837], [9.947, 2.796, 7.043], [4.794, 2.179, 0.472], [4.902, 3.543, 8.226], [0.615, 7.767, 6.664], [5.718, 8.558, 5.102], [7.198, 6.809, 6.467], [1.563, 10.337, 7.65], [7.256, 4.234, 7.5], [9.355, 4.197, 2.918], [10.196, 10.002, 5.894], [2.694, 5.542, 3.077], [1.008, 4.462, 5.422], [10.33, 2.639, 9.966], [9.347, 10.419, 0.272], [7.31, 9.582, 1.586], [3.143, 0.839, 2.096], [7.409, 9.981, 9.182], [9.442, 0.74, 8.332], [8.533, 5.818, 1.139]], "Si": [[3.381, 1.409, 0.617], [8.1, 5.498, 6.789], [8.141, 4.271, 3.986], [9.026, 9.961, 9.254], [0.741, 3.025, 0.685], [2.48, 6.804, 9.758], [8.22, 0.386, 1.388], [4.097, 9.483, 9.409], [1.92, 6.766, 2.427], [9.903, 5.321, 1.875], [6.424, 10.416, 7.902], [2.687, 0.808, 3.664], [6.986, 5.655, 1.692], [6.077, 2.724, 1.304], [6.025, 3.058, 7.199], [3.555, 4.521, 7.989], [10.437, 1.396, 3.275], [10.237, 3.652, 5.684], [0.398, 9.381, 7.216], [7.214, 8.275, 5.687], [5.08, 9.735, 4.205], [5.945, 8.699, 1.431], [6.028, 2.211, 4.294], [10.423, 7.133, 8.075]], "Y": [[1.237, 1.799, 8.389], [3.032, 4.351, 4.817], [0.068, 8.444, 4.308], [8.701, 1.017, 6.122], [8.305, 2.502, 9.24]]}}, "run_times": ["a learned potential's quench at 7 K/ps in LAMMPS, 4 melts to a run, 4 runs (399 to 401 atoms): 3,990 to 5,151 s each on 4 vCPUs (AMD EPYC).", "a learned potential's quench of 6 small cells in LAMMPS (82 atoms): 222 s on 4 vCPUs (AMD EPYC).", "r²SCAN relaxation, 6 runs (79 to 82 atoms): 44 to 104 s each on 16 vCPUs (Intel Xeon).", "r²SCAN single point, 6 runs (79 to 82 atoms): 8 to 15 s each on 16 vCPUs (Intel Xeon).", "HSE06 single point, 6 runs (79 to 82 atoms): 17 to 31 s each on 16 vCPUs (Intel Xeon)."]}